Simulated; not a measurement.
{"material": "amorphous Al₄₅Si₃₉Mg₈Sc₈ oxide", "family": "silicate, aluminate and oxynitride glasses", "design": {"Al": 45, "Mg": 8, "Sr": 0, "La": 0, "Y": 0, "Sc": 8, "Ta": 0, "Ti": 0, "nitrogen": 0}, "nominal_atomic_percent": {"Al": 16.95, "Si": 14.69, "Mg": 3.01, "Sc": 3.01, "O": 62.34}, "method": "One small cell of this glass, which a learned potential quenched from the melt. r²SCAN in the DFT code relaxed the atoms without spin, in a cell whose volume the potential had set, and HSE06 was run on the result. A gap lies between a cell's highest filled and lowest empty levels at Γ, so tail and defect states count. The formation energy is from the elements' crystals and O₂ and N₂ molecules, with no correction. The quench is many orders of magnitude faster than any real melt's, and the glass has no hydrogen or pores, so a deposited film may be denser or lighter. This composition may crystallise or unmix when it is really melted.", "check_against_measurements": "None of these values has been checked against measurements.", "atoms_in_the_cell": {"Al": 13, "Mg": 3, "O": 49, "Sc": 3, "Si": 11}, "shows_crystalline_order": false, "formation_energy_ev_per_atom": -3.052, "r2scan_gap_ev": 4.484, "hse06_gap_ev": 5.549, "relaxation": {"converged": true, "steps": 9, "energy_change_ev": -0.104, "largest_force_left_ev_per_angstrom": 0.012}, "structure_from_the_learned_potential": {"cubic_cell_side_angstrom": 10.055, "positions_angstrom": {"Al": [[2.184, 3.269, 8.15], [0.476, 9.697, 0.969], [7.343, 8.165, 6.735], [7.996, 0.956, 9.719], [6.972, 5.33, 9.714], [2.29, 6.91, 10.038], [10.028, 4.786, 3.929], [2.23, 4.448, 2.306], [5.957, 8.465, 9.713], [4.162, 5.008, 9.644], [5.021, 2.545, 5.915], [0.176, 1.844, 3.275], [7.516, 2.908, 4.226]], "Mg": [[5.126, 1.698, 9.446], [8.471, 9.648, 3.815], [10.014, 5.078, 8.331]], "O": [[6.061, 8.086, 8.04], [1.332, 8.772, 8.201], [3.68, 0.28, 9.61], [8.414, 8.114, 4.993], [3.79, 3.761, 2.623], [5.615, 4.634, 0.811], [3.988, 9.038, 6.484], [0.569, 6.403, 9.824], [9.277, 2.779, 6.802], [2.847, 5.489, 0.947], [0.862, 3.503, 9.364], [9.277, 9.626, 9.636], [6.866, 7.156, 0.498], [5.591, 5.465, 8.588], [8.803, 7.87, 7.721], [1.095, 2.915, 2.01], [8.984, 2.096, 0.573], [3.248, 6.36, 8.683], [0.506, 5.441, 2.326], [1.287, 1.038, 0.257], [8.491, 5.183, 0.602], [6.275, 3.736, 3.373], [9.571, 0.241, 7.1], [3.964, 9.91, 2.259], [4.382, 8.063, 0.38], [3.698, 3.367, 9.019], [7.481, 1.246, 3.777], [3.433, 6.118, 5.792], [9.149, 7.553, 1.678], [6.524, 0.053, 10.025], [1.955, 8.566, 0.862], [7.258, 2.041, 8.488], [6.796, 3.092, 6.036], [3.639, 3.52, 5.905], [7.044, 8.997, 2.49], [8.885, 5.521, 4.963], [8.03, 4.561, 8.203], [0.572, 1.383, 4.926], [7.223, 6.488, 3.163], [9.191, 3.249, 3.729], [1.714, 4.595, 4.3], [4.945, 1.088, 4.816], [4.767, 1.302, 7.248], [9.972, 0.241, 2.543], [1.682, 1.724, 7.321], [5.537, 2.127, 1.411], [1.569, 4.528, 7.016], [6.67, 9.682, 6.116], [6.61, 6.684, 5.886]], "Sc": [[2.821, 10.049, 7.824], [4.701, 6.733, 7.219], [5.764, 0.617, 2.778]], "Si": [[3.49, 9.336, 0.858], [2.608, 4.761, 5.719], [7.757, 6.648, 4.714], [9.7, 6.101, 1.082], [7.501, 7.551, 1.963], [0.516, 2.426, 0.492], [0.251, 1.543, 6.477], [5.147, 0.071, 6.139], [9.805, 9.04, 8.135], [5.294, 3.608, 2.089], [7.795, 3.146, 7.427]]}}, "structure_relaxed_by_dft": {"cubic_cell_side_angstrom": 10.055, "positions_angstrom": {"Al": [[2.19, 3.285, 8.142], [0.509, 9.733, 0.933], [7.322, 8.154, 6.721], [7.983, 0.96, 9.713], [6.962, 5.318, 9.734], [2.358, 6.915, 0.009], [10.02, 4.794, 3.916], [2.253, 4.44, 2.313], [5.931, 8.445, 9.687], [4.165, 4.973, 9.667], [5.024, 2.574, 5.923], [0.19, 1.847, 3.266], [7.533, 2.885, 4.241]], "Mg": [[5.111, 1.695, 9.43], [8.51, 9.627, 3.759], [10.024, 5.11, 8.373]], "O": [[6.051, 8.01, 8.034], [1.326, 8.778, 8.206], [3.69, 0.266, 9.605], [8.366, 8.124, 4.971], [3.784, 3.68, 2.607], [5.62, 4.598, 0.839], [3.976, 9.1, 6.551], [0.604, 6.434, 9.862], [9.281, 2.78, 6.768], [2.88, 5.482, 0.978], [0.867, 3.533, 9.367], [9.281, 9.631, 9.636], [6.826, 7.141, 0.5], [5.59, 5.382, 8.594], [8.801, 7.881, 7.698], [1.098, 2.907, 1.997], [8.992, 2.094, 0.562], [3.252, 6.294, 8.687], [0.501, 5.445, 2.32], [1.305, 1.065, 0.2], [8.509, 5.191, 0.581], [6.249, 3.684, 3.416], [9.57, 0.251, 7.096], [3.99, 9.91, 2.239], [4.331, 8.032, 0.345], [3.68, 3.342, 9.055], [7.522, 1.224, 3.793], [3.406, 6.142, 5.779], [9.106, 7.543, 1.702], [6.511, 0.038, 9.937], [1.961, 8.592, 0.866], [7.277, 2.074, 8.488], [6.812, 3.109, 6.036], [3.635, 3.546, 5.937], [7.041, 9.031, 2.449], [8.859, 5.542, 4.916], [8.067, 4.58, 8.179], [0.583, 1.372, 4.915], [7.153, 6.512, 3.158], [9.202, 3.247, 3.724], [1.713, 4.593, 4.296], [4.961, 1.105, 4.855], [4.809, 1.366, 7.284], [10.002, 0.248, 2.515], [1.678, 1.74, 7.321], [5.574, 2.087, 1.425], [1.553, 4.548, 7.016], [6.651, 9.68, 6.162], [6.592, 6.668, 5.884]], "Sc": [[2.785, 0.01, 7.856], [4.71, 6.672, 7.218], [5.749, 0.614, 2.837]], "Si": [[3.499, 9.334, 0.856], [2.602, 4.784, 5.725], [7.718, 6.662, 4.699], [9.697, 6.123, 1.088], [7.453, 7.561, 1.957], [0.518, 2.438, 0.473], [0.258, 1.548, 6.467], [5.149, 0.111, 6.203], [9.796, 9.049, 8.129], [5.304, 3.563, 2.103], [7.817, 3.166, 7.418]]}}, "run_times": ["a learned potential's quench at 7 K/ps in LAMMPS, 4 melts to a run, 4 runs (401 atoms): 3,030 to 3,356 s each on 4 vCPUs (Intel Xeon).", "a learned potential's quench of 6 small cells in LAMMPS (80 atoms): 267 s on 4 vCPUs (AMD EPYC).", "r²SCAN relaxation, 6 runs (79 to 82 atoms): 19 to 93 s each on 16 vCPUs (AMD EPYC, Intel Xeon).", "r²SCAN single point, 6 runs (79 to 82 atoms): 5 to 14 s each on 16 vCPUs (AMD EPYC, Intel Xeon).", "HSE06 single point, 6 runs (79 to 82 atoms): 9 to 49 s each on 16 vCPUs (AMD EPYC, Intel Xeon)."]}